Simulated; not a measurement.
{"material": "F-43m YNiSb(110) on P4₂/mnm CoF₂(100)", "family": "junctions of semiconductors and insulators", "design": {"substrate": "CoF2", "film": "YNiSb", "fit": 1}, "method": "One abrupt interface between two stoichiometric slabs in vacuum, at 0 K, with the film strained to the substrate. Indices are on the axes of each space group's standard setting. Each crystal was relaxed beforehand in r²SCAN+rVV10 in VASP. The learned potential PET-MAD ranked its faces and endings, and with D3 chose the arrangement, and but for magnetic metals and some other magnets set the film's thinning and inner displacements and each slab's far face, which DFT holds as they are. r²SCAN+rVV10 in our DFT code (PAW, 480 eV, dipole correction) relaxed up to 6 Å on each side of the interface, and the same atoms of each slab alone, for up to three pairs of endings. The values are those of the pair with the highest work of separation less the cost of its two cuts, which is the potential's less what the bare slabs gain in DFT. Band edges are those of the unstrained bulk crystals in HSE06, plus any spin–orbit shift from r²SCAN in VASP, lined up by the atoms' potentials in each slab's middle, and followed to the interface along any field there.", "check_against_measurements": {"summary": "The valence offsets were compared with published measurements on 103 pairs, whatever face was measured, and the conduction offsets on 40, many of them derived from measured gaps. They were 0.91 and 0.93 eV off (root mean square). Half of the valence offsets were within 0.38 eV, but 19 missed by over 1 eV, and the worst by 3.9 eV. Sorted afterwards, those with a face that is said to be made neutral by a partly filled plane, or with a warning of a field, did no better than predicting no change, and those with a gap of over 6 eV were about 1.2 eV off. The work and the dipole are unchecked. About a fifth of the library was added after this comparison: most of its magnets, ordered alloys and semimetals, every crystal of over 24 atoms, and those with Pr, Nd or a noble gas.", "properties": {"valence offset": {"bar": "missed, with a mean error in a change of 0.92 eV, against a bar of 0.35 and 1.76 for predicting no change", "least_change_taken_as_resolved": "0.95 eV"}, "conduction offset": {"bar": "missed, with a mean error in a change of 0.70 eV, against a bar of 0.35 and 1.42 for predicting no change", "least_change_taken_as_resolved": "0.95 eV"}}}, "known_limit": "Our DFT code often warns that a k-mesh, which is shifted off Γ, lacks the crystal's symmetry. For 107 bulk crystals with that warning, the HSE06 gaps were within 0.1 eV of VASP's. Its effect on the slabs is untested.", "warnings": ["HSE06 can miss a magnet's gap by over 1 eV. It makes those of iron(III)'s and chromium(III)'s oxides too wide, and those of manganese(II)'s compounds too narrow.", "Nothing tests how far the two crystals would react in time, or whether this interface could be grown. Other faces, endings or oxygen contents can give very different values."], "caution": "Some of these results are doubtful; see the notes after them.", "substrate": {"formula": "CoF2", "space_group": "P4_2/mnm", "lattice_lengths_A": [4.632, 4.632, 3.179], "face": "(100)", "cells_in_the_ending": 1, "outer_planes_before_relaxing": "F, Co at 0.9 Å, F at 1.8 Å, F at 2.3 Å", "on_the_relaxed_bare_face": "each element's outermost atom lies at a depth of 0.0 Å for F and 1.0 Å for Co", "space_group_note": "The group is that without the spins. The cell was relaxed in a magnetic order of lower symmetry.", "hse06_gap_eV": 4.97, "r2scan_rvv10_gap_without_spin_orbit_coupling_eV": 1.71, "spin_orbit_coupling_included": false, "bare_ionisation_energy_eV": 8.06, "bare_electron_affinity_eV": 3.09}, "film": {"formula": "YNiSb", "space_group": "F-43m", "lattice_lengths_A": [6.312, 6.312, 6.312], "face": "(110)", "cells_in_the_ending": 1, "outer_planes_before_relaxing": "YNiSb, YNiSb at 2.2 Å", "on_the_relaxed_bare_face": "each element's outermost atom lies at a depth of 0.0 Å for Sb, 0.1 Å for Y and 0.3 Å for Ni", "note": "The lattice lengths are the unstrained crystal's, and the bare levels the strained film's.", "hse06_gap_eV": 0.4, "r2scan_rvv10_gap_without_spin_orbit_coupling_eV": 0.4, "spin_orbit_coupling_included": true, "bare_ionisation_energy_eV": 3.89, "bare_electron_affinity_eV": 3.49}, "fit": "1 cell of YNiSb(110) on 2 of CoF₂(100), with [1-10] along [010], in 29.4 Å² and 78 atoms; the film is strained by +3.8% and +0.7% in the plane and −1.5% along its normal", "values": {"valence_offset_eV": 2.91, "conduction_offset_eV": -1.66, "work_of_separation_J_per_m2": 1.69, "shortest_distance_across_A": 2.16, "interface_dipole_eV": -1.26, "alignment": "straddling (type I), with the lower conduction edge in YNiSb and the higher valence edge in YNiSb"}, "standard_errors": {}, "definitions": {"valence_offset_eV": "The film's valence edge less the substrate's.", "conduction_offset_eV": "The film's conduction edge less the substrate's.", "work_of_separation_J_per_m2": "The energy to part the interface into two relaxed slabs, with the film still strained.", "shortest_distance_across_A": "The shortest distance between an atom of the substrate and one of the film.", "interface_dipole_eV": "How far joining raises the film's levels against the substrate's, from where a common vacuum level puts them."}, "search": ["the learned potential PET-MAD, with D3's dispersion, relaxed 32 placings, and has a work of separation of 1.79 J/m² for this one", "CoF₂ ends, before relaxing and in one cell of its face, in F, Co at 0.9 Å, F at 1.8 Å, F at 2.3 Å", "YNiSb ends, before relaxing and in one cell of its face, in YNiSb, YNiSb at 2.2 Å", "the potential has no spin, and was given Zn in place of Co"], "other_endings": [], "bonding": "shortest distance across 2.16 Å (Y–F, the film's atom first); contacts within 1.17 times their covalent radii and 0.7 Å of both atoms' shortest: Y–F 10.2 per nm² at 2.16–2.80 Å, Ni–Co 3.4 per nm² at 2.48 Å, Sb–Co 3.4 per nm² at 2.75 Å", "magnetism": ["bulk CoF₂ is antiferromagnetic, with 2.7 µB on Co, which came lowest from 7 collinear starts in VASP's r²SCAN before it was relaxed; longer and non-collinear orders weren't tried, and the real crystal's may differ", "in our DFT code's spheres, which differ from VASP's, its magnetic atoms nearest the interface have 2.3 to 2.5 µB on Co, against 2.5 µB on Co at the bare face; inside the slab they have 2.6 µB on Co", "CoF₂'s cells are counted as magnetic ones, and its slab's moments needn't cancel", "with spins started as in the bulk, the joined cell has −0.1 µB, and its parts 0.0"], "moments_of_the_structures_atoms_bohr_magnetons": [-0.09, -2.53, -0.01, 0.02, 2.58, 0.02, -0.02, -2.58, -0.02, 0.02, 2.58, 0.02, -0.02, -2.58, -0.02, 0.02, 2.58, 0.02, -0.02, -2.59, -0.05, 0.02, 2.34, 0.05, -0.09, -2.53, -0.01, 0.02, 2.58, 0.02, -0.02, -2.58, -0.02, 0.02, 2.58, 0.02, -0.02, -2.58, -0.02, 0.02, 2.58, 0.02, -0.02, -2.58, -0.02, 0.03, 2.5, 0.04, 0.0, -0.0, -0.0, 0.0, -0.0, -0.0, -0.0, -0.0, -0.0, -0.0, -0.0, 0.0, -0.0, 0.0, -0.0, 0.0, -0.0, 0.0, 0.0, 0.0, 0.0, -0.0, 0.0, 0.0, -0.01, 0.04, 0.01, 0.0, 0.31, 0.06], "structure": {"cell_A": [[0.0, 4.632, 0.0], [-6.358, 0.0, 0.0], [0.0, 0.0, 53.76]], "symbols": "F Co F F Co F F Co F F Co F F Co F F Co F F Co F F Co F F Co F F Co F F Co F F Co F F Co F F Co F F Co F F Co F Y Ni Sb Y Ni Sb Y Ni Sb Y Ni Sb Y Ni Sb Y Ni Sb Y Ni Sb Y Ni Sb Y Ni Sb Y Ni Sb", "substrate_atoms": 48, "positions_from_the_learned_potential_A": [[-3.18, 1.7, 7.05], [-1.59, 2.27, 8.01], [-3.18, 3.33, 8.88], [-1.59, 0.96, 9.5], [-3.18, 0.0, 10.38], [-1.59, 3.7, 11.28], [-3.18, 1.39, 11.82], [-1.59, 2.32, 12.72], [-3.18, 3.23, 13.63], [-1.59, 0.91, 14.13], [-3.18, 4.63, 15.04], [-1.59, 3.72, 15.95], [-3.18, 1.41, 16.44], [-1.59, 2.32, 17.36], [-3.18, 3.23, 18.27], [-1.59, 0.91, 18.76], [-3.18, 0.0, 19.67], [-1.61, 3.71, 20.62], [-3.17, 1.38, 21.15], [-1.65, 2.38, 22.05], [-3.27, 3.29, 23.02], [-1.83, 0.97, 23.51], [-3.26, 4.55, 24.63], [-1.23, 3.3, 24.73], [-0.0, 1.7, 7.05], [-4.77, 2.27, 8.01], [-0.0, 3.33, 8.88], [-4.77, 0.96, 9.5], [-0.0, 0.0, 10.38], [-4.77, 3.7, 11.28], [-6.36, 1.39, 11.82], [-4.77, 2.32, 12.72], [0.0, 3.23, 13.63], [-4.77, 0.91, 14.13], [0.0, 4.63, 15.04], [-4.77, 3.72, 15.95], [0.0, 1.41, 16.44], [-4.77, 2.32, 17.36], [0.0, 3.23, 18.27], [-4.77, 0.91, 18.76], [0.0, 0.0, 19.67], [-4.75, 3.7, 20.57], [-0.03, 1.25, 21.31], [-4.73, 2.28, 21.95], [-6.26, 3.29, 22.73], [-4.74, 0.96, 23.62], [-0.11, 0.18, 23.93], [-0.24, 0.74, 25.89], [-4.01, 0.57, 46.64], [-5.68, 2.88, 46.48], [-0.78, 0.56, 46.71], [-0.87, 2.88, 44.45], [-2.44, 0.57, 44.45], [-4.01, 2.88, 44.47], [-4.04, 0.57, 42.26], [-5.59, 2.89, 42.26], [-0.84, 0.57, 42.26], [-0.86, 2.88, 40.06], [-2.41, 0.57, 40.06], [-4.02, 2.88, 40.06], [-4.04, 0.57, 37.86], [-5.59, 2.89, 37.86], [-0.84, 0.57, 37.86], [-0.86, 2.88, 35.66], [-2.41, 0.57, 35.66], [-4.02, 2.88, 35.66], [-4.04, 0.57, 33.46], [-5.59, 2.89, 33.46], [-0.84, 0.57, 33.46], [-0.86, 2.88, 31.26], [-2.4, 0.56, 31.28], [-4.02, 2.89, 31.28], [-4.05, 0.57, 29.09], [-5.58, 2.91, 29.07], [-0.85, 0.55, 29.07], [-0.7, 2.8, 26.73], [-2.58, 0.56, 27.0], [-3.87, 2.88, 26.85]], "relaxed_positions_A": [[-3.18, 1.7, 7.05], [-1.59, 2.27, 8.01], [-3.18, 3.33, 8.88], [-1.59, 0.96, 9.5], [-3.18, 0.0, 10.38], [-1.59, 3.7, 11.28], [-3.18, 1.39, 11.82], [-1.59, 2.32, 12.72], [-3.18, 3.23, 13.63], [-1.59, 0.91, 14.13], [-3.18, 4.63, 15.04], [-1.59, 3.72, 15.95], [-3.18, 1.41, 16.44], [-1.59, 2.32, 17.36], [-3.18, 3.23, 18.27], [-1.59, 0.91, 18.76], [-3.18, 0.0, 19.67], [-1.59, 3.68, 20.57], [-3.16, 1.37, 21.11], [-1.64, 2.35, 22.07], [-3.25, 3.3, 22.92], [-1.77, 0.95, 23.5], [-3.23, 4.54, 24.64], [-1.36, 3.38, 24.75], [-0.0, 1.7, 7.05], [-4.77, 2.27, 8.01], [-0.0, 3.33, 8.88], [-4.77, 0.96, 9.5], [-0.0, 0.0, 10.38], [-4.77, 3.7, 11.28], [-6.36, 1.39, 11.82], [-4.77, 2.32, 12.72], [0.0, 3.23, 13.63], [-4.77, 0.91, 14.13], [0.0, 4.63, 15.04], [-4.77, 3.72, 15.95], [0.0, 1.41, 16.44], [-4.77, 2.32, 17.36], [0.0, 3.23, 18.27], [-4.77, 0.91, 18.76], [0.0, 0.0, 19.67], [-4.76, 3.68, 20.53], [-0.02, 1.29, 21.23], [-4.73, 2.29, 21.98], [-6.28, 3.3, 22.73], [-4.71, 1.0, 23.58], [-0.02, 0.11, 24.03], [-0.24, 0.8, 25.87], [-4.0, 0.57, 46.6], [-5.67, 2.88, 46.44], [-0.78, 0.57, 46.67], [-0.87, 2.89, 44.41], [-2.43, 0.57, 44.42], [-4.01, 2.89, 44.43], [-4.04, 0.57, 42.22], [-5.59, 2.89, 42.22], [-0.84, 0.57, 42.22], [-0.86, 2.89, 40.02], [-2.41, 0.57, 40.02], [-4.01, 2.89, 40.02], [-4.04, 0.57, 37.82], [-5.59, 2.89, 37.82], [-0.84, 0.57, 37.82], [-0.86, 2.89, 35.62], [-2.41, 0.57, 35.62], [-4.01, 2.89, 35.62], [-4.04, 0.57, 33.42], [-5.59, 2.89, 33.42], [-0.84, 0.57, 33.42], [-0.85, 2.88, 31.23], [-2.41, 0.57, 31.24], [-4.01, 2.9, 31.23], [-4.07, 0.59, 29.03], [-5.59, 2.92, 29.03], [-0.87, 0.56, 29.04], [-0.75, 2.82, 26.74], [-2.6, 0.56, 26.95], [-3.93, 2.91, 26.74]], "largest_force_eV_per_A": 0.067}, "notes_on_the_results": {"warnings": ["The joined cell has next to no gap in r²SCAN, so the offsets depend on how the states there are filled.", "CoF₂'s d shells can be filled in several ways of nearly equal energy, and no lower one was sought, in the bulk or in a slab. Its gap and the work are less sure for that.", "The joined cell has rearranged, moving an atom of F in CoF₂ by 2.6 Å, and another search could end elsewhere.", "The crystals have begun to react or mix, and the values include that. These atoms have lost at least half of their shortest bonds to their own crystal, and are bonded to the other: 1 F of CoF₂ (from Co to Y)."]}, "run_times": ["structure search with the learned potential PET-MAD and D3 (78 atoms): 223 s on 16 vCPUs (AMD EPYC).", "r²SCAN+rVV10 potentials and edges of a bulk crystal in our DFT code, 2 runs (3 to 6 atoms): 6 to 7 s each on 16 vCPUs (AMD EPYC, Intel Xeon).", "HSE06 band edges of a bulk crystal in our DFT code, 2 runs (3 to 6 atoms): 7 to 8 s each on 16 vCPUs (AMD EPYC).", "r²SCAN+rVV10 relaxation of a slab in our DFT code, 3 runs (30 to 78 atoms): 60 to 3,368 s each on 16 vCPUs (Intel Xeon).", "r²SCAN+rVV10 single point of a slab in our DFT code, 3 runs (30 to 78 atoms): 29 to 454 s each on 16 vCPUs (AMD EPYC, Intel Xeon)."]}